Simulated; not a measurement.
{"material": "Cmcm Ta₃N₅(110) on Pnma BaI₂(100)", "family": "junctions of semiconductors and insulators", "design": {"substrate": "BaI2", "film": "Ta3N5", "fit": 1}, "method": "One abrupt interface between two stoichiometric slabs in vacuum, at 0 K, with the film strained to the substrate. Indices are on the axes of each space group's standard setting. Each crystal was relaxed beforehand in r²SCAN+rVV10 in VASP. The learned potential PET-MAD ranked its faces and endings, and with D3 chose the arrangement, and but for magnetic metals and some other magnets set the film's thinning and inner displacements and each slab's far face, which DFT holds as they are. r²SCAN+rVV10 in our DFT code (PAW, 480 eV, dipole correction) relaxed up to 6 Å on each side of the interface, and the same atoms of each slab alone, for up to three pairs of endings. The values are those of the pair with the highest work of separation less the cost of its two cuts, which is the potential's less what the bare slabs gain in DFT. Band edges are those of the unstrained bulk crystals in HSE06, plus any spin–orbit shift from r²SCAN in VASP, lined up by the atoms' potentials in each slab's middle, and followed to the interface along any field there.", "check_against_measurements": {"summary": "The valence offsets were compared with published measurements on 103 pairs, whatever face was measured, and the conduction offsets on 40, many of them derived from measured gaps. They were 0.91 and 0.93 eV off (root mean square). Half of the valence offsets were within 0.38 eV, but 19 missed by over 1 eV, and the worst by 3.9 eV. Sorted afterwards, those with a face that is said to be made neutral by a partly filled plane, or with a warning of a field, did no better than predicting no change, and those with a gap of over 6 eV were about 1.2 eV off. The work and the dipole are unchecked. About a fifth of the library was added after this comparison: most of its magnets, ordered alloys and semimetals, every crystal of over 24 atoms, and those with Pr, Nd or a noble gas.", "properties": {"valence offset": {"bar": "missed, with a mean error in a change of 0.92 eV, against a bar of 0.35 and 1.76 for predicting no change", "least_change_taken_as_resolved": "0.95 eV"}, "conduction offset": {"bar": "missed, with a mean error in a change of 0.70 eV, against a bar of 0.35 and 1.42 for predicting no change", "least_change_taken_as_resolved": "0.95 eV"}}}, "known_limit": "Our DFT code often warns that a k-mesh, which is shifted off Γ, lacks the crystal's symmetry. For 107 bulk crystals with that warning, the HSE06 gaps were within 0.1 eV of VASP's. Its effect on the slabs is untested.", "warnings": ["Nothing tests how far the two crystals would react in time, or whether this interface could be grown. Other faces, endings or oxygen contents can give very different values."], "substrate": {"formula": "BaI2", "space_group": "Pnma", "lattice_lengths_A": [8.895, 5.285, 10.696], "face": "(100)", "cells_in_the_ending": 1, "outer_planes_before_relaxing": "I, I at 1.0 Å, Ba₂ at 2.0 Å, I at 2.9 Å", "on_the_relaxed_bare_face": "each element's outermost atom lies at a depth of 0.0 Å for I and 1.5 Å for Ba", "hse06_gap_eV": 3.9, "r2scan_rvv10_gap_without_spin_orbit_coupling_eV": 3.68, "spin_orbit_coupling_included": true, "bare_ionisation_energy_eV": 6.85, "bare_electron_affinity_eV": 2.95}, "film": {"formula": "Ta3N5", "space_group": "Cmcm", "lattice_lengths_A": [3.874, 10.24, 10.272], "face": "(110)", "cells_in_the_ending": 1, "outer_planes_before_relaxing": "N₃, Ta₃ at 0.6 Å, N₂ at 0.9 Å, N₂ at 1.3 Å", "on_the_relaxed_bare_face": "each element's outermost atom lies at a depth of 0.0 Å for N and 0.5 Å for Ta", "note": "The lattice lengths are the unstrained crystal's, and the bare levels the strained film's.", "hse06_gap_eV": 2.24, "r2scan_rvv10_gap_without_spin_orbit_coupling_eV": 1.58, "spin_orbit_coupling_included": true, "bare_ionisation_energy_eV": 6.09, "bare_electron_affinity_eV": 3.86}, "fit": "1 cell of Ta₃N₅(110) on 1 of BaI₂(100), with [1-10] along [010], in 56.5 Å² and 142 atoms; the film is strained by +4.1% and −3.5% in the plane and +0.3% along its normal", "values": {"valence_offset_eV": 0.79, "conduction_offset_eV": -0.87, "work_of_separation_J_per_m2": 0.56, "shortest_distance_across_A": 2.94, "interface_dipole_eV": 0.03, "alignment": "straddling (type I), with the lower conduction edge in Ta₃N₅ and the higher valence edge in Ta₃N₅"}, "standard_errors": {}, "definitions": {"valence_offset_eV": "The film's valence edge less the substrate's.", "conduction_offset_eV": "The film's conduction edge less the substrate's.", "work_of_separation_J_per_m2": "The energy to part the interface into two relaxed slabs, with the film still strained.", "shortest_distance_across_A": "The shortest distance between an atom of the substrate and one of the film.", "interface_dipole_eV": "How far joining raises the film's levels against the substrate's, from where a common vacuum level puts them."}, "search": ["the learned potential PET-MAD, with D3's dispersion, relaxed 32 placings of 2 pairs of endings, and has a work of separation of 0.58 J/m² for this one", "BaI₂ ends, before relaxing and in one cell of its face, in I, I at 1.0 Å, Ba₂ at 2.0 Å, I at 2.9 Å", "Ta₃N₅ ends, before relaxing and in one cell of its face, in N₃, Ta₃ at 0.6 Å, N₂ at 0.9 Å, N₂ at 1.3 Å"], "other_endings": ["in the same DFT with BaI₂ ending in I, I at 1.5 Å, Ba₂ at 2.5 Å, which ranks 0.24 J/m² behind: valence offset +1.64 eV, conduction offset −0.02 eV, dipole +0.46 eV and work of separation 0.31 J/m², with a bare ionisation energy of 7.27 eV for BaI₂ and Ta–I nearest across (its joined cell's furthest atom, of I, moved 0.54 Å)"], "bonding": "shortest distance across 2.94 Å (N–Ba, the film's atom first); contacts within 1.17 times their covalent radii and 0.7 Å of both atoms' shortest: N–Ba 1.8 per nm² at 2.94 Å, Ta–I 3.5 per nm² at 2.95–3.13 Å, Ta–Ba 1.8 per nm² at 4.48 Å", "structure": {"cell_A": [[5.285, 0.0, 0.0], [0.0, 10.696, 0.0], [0.0, 0.0, 60.48]], "symbols": "I I Ba Ba I I I I Ba Ba I I I I Ba Ba I I I I Ba Ba I I I I Ba Ba I I N N N Ta Ta Ta N N N N Ta Ta Ta N N N N N N Ta Ta Ta N N N N Ta Ta Ta N N N N N N Ta Ta Ta N N N N Ta Ta Ta N N N N N N Ta Ta Ta N N N N Ta Ta Ta N N N N N N Ta Ta Ta N N N N Ta Ta Ta N N N N N N Ta Ta Ta N N N N Ta Ta Ta N N N N N N Ta Ta Ta N N N N Ta Ta Ta N N N", "substrate_atoms": 30, "positions_from_the_learned_potential_A": [[1.31, 3.27, 6.77], [1.32, 9.8, 7.06], [1.32, 6.67, 8.6], [3.96, 1.34, 8.25], [3.97, 4.68, 9.42], [3.97, 8.88, 10.3], [1.32, 1.71, 10.87], [1.32, 6.1, 11.97], [1.32, 9.42, 12.91], [3.96, 4.07, 12.94], [3.96, 0.75, 13.87], [3.96, 7.14, 14.91], [1.32, 3.55, 15.38], [1.32, 9.95, 16.42], [1.32, 6.63, 17.35], [3.96, 1.28, 17.39], [3.96, 4.6, 18.32], [3.96, 8.9, 19.36], [1.32, 1.8, 19.83], [1.32, 6.1, 20.87], [1.32, 9.42, 21.8], [3.96, 4.07, 21.83], [3.96, 0.75, 22.77], [3.97, 7.06, 23.88], [1.35, 3.54, 24.48], [1.31, 10.07, 25.31], [1.28, 6.71, 26.68], [3.95, 1.4, 26.07], [3.99, 4.55, 27.45], [3.89, 8.72, 27.65], [3.44, 8.24, 53.71], [3.45, 1.28, 53.7], [4.12, 4.76, 53.4], [4.25, 10.11, 53.18], [4.73, 2.77, 53.03], [4.73, 6.75, 53.04], [0.47, 8.76, 52.85], [0.48, 0.76, 52.85], [1.35, 6.19, 52.53], [1.35, 3.33, 52.52], [2.08, 1.45, 52.2], [2.08, 8.06, 52.21], [2.62, 4.76, 51.96], [3.11, 10.11, 51.69], [3.8, 6.63, 51.44], [3.8, 2.88, 51.44], [1.96, 8.23, 50.1], [1.96, 1.28, 50.11], [2.62, 4.76, 49.85], [2.98, 10.1, 49.66], [3.55, 2.71, 49.45], [3.55, 6.8, 49.45], [4.35, 8.69, 49.09], [4.35, 0.82, 49.09], [5.26, 6.18, 48.8], [5.26, 3.34, 48.8], [0.78, 1.44, 48.46], [0.77, 8.08, 48.47], [1.33, 4.76, 48.26], [1.69, 10.11, 48.12], [2.38, 6.62, 47.86], [2.37, 2.89, 47.86], [0.64, 8.24, 46.46], [0.64, 1.27, 46.46], [1.32, 4.76, 46.2], [1.68, 10.11, 46.06], [2.23, 2.73, 45.85], [2.23, 6.78, 45.85], [3.04, 8.69, 45.51], [3.04, 0.83, 45.51], [3.94, 6.18, 45.17], [3.93, 3.34, 45.16], [4.74, 1.44, 44.83], [4.74, 8.08, 44.83], [0.01, 4.76, 44.62], [0.36, 10.11, 44.49], [1.05, 6.62, 44.22], [1.05, 2.89, 44.23], [4.6, 8.24, 42.82], [4.6, 1.27, 42.82], [5.28, 4.76, 42.56], [0.35, 10.11, 42.43], [0.91, 2.73, 42.22], [0.91, 6.78, 42.22], [1.71, 8.69, 41.88], [1.72, 0.83, 41.88], [2.61, 6.18, 41.53], [2.61, 3.34, 41.53], [3.42, 1.44, 41.19], [3.41, 8.08, 41.2], [3.97, 4.76, 40.99], [4.32, 10.11, 40.85], [5.02, 6.62, 40.59], [5.01, 2.89, 40.59], [3.28, 8.24, 39.18], [3.27, 1.27, 39.18], [3.96, 4.76, 38.92], [4.31, 10.11, 38.79], [4.87, 2.73, 38.58], [4.87, 6.78, 38.58], [0.39, 8.69, 38.24], [0.39, 0.83, 38.24], [1.29, 6.18, 37.9], [1.29, 3.34, 37.89], [2.09, 1.44, 37.56], [2.09, 8.08, 37.56], [2.65, 4.76, 37.35], [3.0, 10.11, 37.22], [3.69, 6.62, 36.95], [3.69, 2.89, 36.96], [1.96, 8.24, 35.55], [1.95, 1.27, 35.55], [2.64, 4.76, 35.29], [2.99, 10.11, 35.16], [3.55, 2.73, 34.95], [3.55, 6.78, 34.95], [4.36, 8.68, 34.63], [4.36, 0.84, 34.66], [5.25, 6.17, 34.3], [5.25, 3.35, 34.32], [0.78, 1.47, 33.99], [0.78, 8.06, 33.94], [1.34, 4.77, 33.73], [1.69, 10.1, 33.57], [2.37, 6.62, 33.3], [2.36, 2.89, 33.32], [0.56, 8.2, 31.94], [0.57, 1.31, 32.01], [1.24, 4.77, 31.69], [1.71, 10.09, 31.48], [2.26, 2.71, 31.24], [2.22, 6.78, 31.2], [3.0, 8.65, 30.95], [2.99, 0.84, 30.89], [3.9, 6.16, 30.6], [3.89, 3.42, 30.69], [4.9, 1.38, 30.44], [4.82, 8.05, 30.34], [0.05, 4.7, 30.18], [0.25, 10.16, 30.08], [0.94, 6.6, 29.62], [0.9, 2.84, 29.71]], "relaxed_positions_A": [[1.31, 3.27, 6.77], [1.32, 9.8, 7.06], [1.32, 6.67, 8.6], [3.96, 1.34, 8.25], [3.97, 4.68, 9.42], [3.97, 8.88, 10.3], [1.32, 1.71, 10.87], [1.32, 6.1, 11.97], [1.32, 9.42, 12.91], [3.96, 4.07, 12.94], [3.96, 0.75, 13.87], [3.96, 7.14, 14.91], [1.32, 3.55, 15.38], [1.32, 9.95, 16.42], [1.32, 6.63, 17.35], [3.96, 1.28, 17.39], [3.96, 4.6, 18.32], [3.96, 8.9, 19.36], [1.32, 1.8, 19.83], [1.32, 6.1, 20.87], [1.32, 9.42, 21.8], [3.96, 4.07, 21.83], [3.96, 0.75, 22.77], [3.96, 7.12, 23.83], [1.33, 3.56, 24.43], [1.3, 10.09, 25.31], [1.23, 6.72, 26.7], [3.95, 1.4, 26.07], [3.91, 4.54, 27.44], [3.85, 8.74, 27.67], [3.43, 8.23, 53.73], [3.43, 1.28, 53.72], [4.11, 4.75, 53.42], [4.24, 10.1, 53.2], [4.71, 2.77, 53.05], [4.71, 6.74, 53.06], [0.46, 8.75, 52.87], [0.46, 0.75, 52.87], [1.34, 6.18, 52.55], [1.33, 3.32, 52.54], [2.07, 1.45, 52.22], [2.06, 8.06, 52.22], [2.61, 4.75, 51.97], [3.09, 10.1, 51.71], [3.79, 6.63, 51.46], [3.79, 2.88, 51.46], [1.95, 8.23, 50.12], [1.95, 1.28, 50.12], [2.61, 4.76, 49.87], [2.97, 10.1, 49.68], [3.54, 2.7, 49.47], [3.53, 6.79, 49.47], [4.34, 8.69, 49.11], [4.34, 0.82, 49.1], [5.25, 6.17, 48.82], [5.24, 3.33, 48.82], [0.77, 1.43, 48.48], [0.76, 8.07, 48.49], [1.32, 4.75, 48.28], [1.67, 10.1, 48.14], [2.36, 6.61, 47.88], [2.36, 2.89, 47.88], [0.63, 8.23, 46.47], [0.62, 1.27, 46.47], [1.31, 4.75, 46.21], [1.66, 10.1, 46.08], [2.22, 2.72, 45.87], [2.22, 6.78, 45.87], [3.02, 8.68, 45.53], [3.03, 0.83, 45.53], [3.92, 6.17, 45.19], [3.92, 3.33, 45.18], [4.73, 1.43, 44.85], [4.72, 8.07, 44.85], [-0.0, 4.75, 44.64], [0.35, 10.1, 44.51], [1.04, 6.61, 44.24], [1.03, 2.89, 44.25], [4.59, 8.23, 42.84], [4.59, 1.27, 42.84], [5.27, 4.75, 42.58], [0.34, 10.1, 42.44], [0.9, 2.72, 42.24], [0.89, 6.78, 42.24], [1.7, 8.68, 41.9], [1.7, 0.83, 41.9], [2.6, 6.17, 41.55], [2.6, 3.33, 41.55], [3.4, 1.43, 41.21], [3.4, 8.07, 41.22], [3.96, 4.75, 41.01], [4.31, 10.1, 40.87], [5.0, 6.61, 40.61], [5.0, 2.89, 40.61], [3.27, 8.23, 39.2], [3.26, 1.27, 39.2], [3.95, 4.75, 38.94], [4.3, 10.1, 38.81], [4.86, 2.72, 38.6], [4.86, 6.78, 38.6], [0.38, 8.68, 38.26], [0.38, 0.83, 38.26], [1.28, 6.17, 37.92], [1.27, 3.33, 37.91], [2.08, 1.43, 37.58], [2.08, 8.07, 37.58], [2.64, 4.75, 37.37], [2.99, 10.1, 37.24], [3.68, 6.61, 36.97], [3.67, 2.89, 36.98], [1.94, 8.23, 35.57], [1.94, 1.27, 35.57], [2.63, 4.75, 35.31], [2.98, 10.1, 35.17], [3.54, 2.72, 34.96], [3.53, 6.78, 34.96], [4.35, 8.68, 34.64], [4.35, 0.83, 34.66], [5.24, 6.17, 34.31], [5.24, 3.35, 34.32], [0.75, 1.48, 34.01], [0.76, 8.05, 33.96], [1.33, 4.76, 33.75], [1.69, 10.09, 33.59], [2.37, 6.61, 33.31], [2.37, 2.89, 33.32], [0.57, 8.2, 31.95], [0.59, 1.3, 32.03], [1.25, 4.76, 31.71], [1.72, 10.08, 31.5], [2.29, 2.69, 31.26], [2.26, 6.8, 31.24], [3.03, 8.65, 30.96], [3.01, 0.84, 30.9], [3.92, 6.15, 30.63], [3.92, 3.42, 30.72], [4.91, 1.37, 30.45], [4.85, 8.04, 30.35], [0.1, 4.7, 30.2], [0.29, 10.17, 30.1], [0.97, 6.6, 29.62], [0.93, 2.85, 29.71]], "largest_force_eV_per_A": 0.077}, "run_times": ["structure search with the learned potential PET-MAD and D3 (142 atoms): 298 s on 16 vCPUs (AMD EPYC).", "r²SCAN+rVV10 potentials and edges of a bulk crystal in our DFT code, 2 runs (12 to 16 atoms): 6 s each on 16 vCPUs (AMD EPYC).", "HSE06 band edges of a bulk crystal in our DFT code, 2 runs (12 to 16 atoms): 13 to 20 s each on 16 vCPUs (AMD EPYC).", "r²SCAN+rVV10 relaxation of a slab in our DFT code, 5 runs (30 to 142 atoms): 48 to 1,802 s each on 16 vCPUs (Intel Xeon).", "r²SCAN+rVV10 single point of a slab in our DFT code, 5 runs (30 to 142 atoms): 13 to 566 s each on 16 vCPUs (AMD EPYC, Intel Xeon)."]}